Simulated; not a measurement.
{"formula": "ZrNb3(PO4)6", "space_group": "R3", "property": "phonon spectrum", "method": {"name": "harmonic phonons by finite displacements in r²SCAN", "program": "Our DFT code for the forces and phonopy 4.13 for the interpolation, with our own scripts for the force constants and sums", "known_error": "In our tests of r²SCAN, 11 of 136 crystals with a measured structure had an imaginary mode, and in 7 crystals whose lowest mode was at 20i to 73i cm⁻¹, VASP's lay within 9 cm⁻¹ of it."}, "notes": ["The force constants are from frozen waves at 4 distinct wavevectors, on a superlattice that is at least 17 Å across.", "The zone's boundary is listed only where a wave doubles the cell.", "The dispersion's lines are in the reciprocal axes of the conventional cell, and run from Γ up to the wave that doubles the primitive cell. A point with * is interpolated, which is least sure for the lowest branches, and can make a real mode imaginary. Without the LO–TO splitting, its longitudinal modes may be too low at ζ = 0, and any interpolated point is less sure. Only the lowest and the highest modes are listed, and … stands for the rest.", "A negative frequency is an imaginary one.", "Wavevectors q are in the reciprocal axes of the conventional cell.", "The remaining notes are on the crystal's structure and ground state.", "r²SCAN can choose the wrong magnetic order, or give one to a crystal that really has none."], "caution": "Some of these results are doubtful; see the notes after them.", "values": {"has_imaginary_modes": true, "most_imaginary_frequency_cm-1": -201, "most_imaginary_at": "q = (1/2, 0, 1/2)", "highest_frequency_cm-1": 1252, "optical_frequencies_at_gamma_cm-1": [-191, -191, 61, 61, 72, 115, 115, 121, 131, 136, 136, 140, 143, 143, 152, 161, 161, 164, 173, 173, 176, 204, 204, 206, 215, 215, 239, 248, 248, 251, 263, 274, 274, 290, 290, 294, 294, 294, 301, 313, 313, 320, 333, 343, 343, 367, 367, 404, 404, 408, 410, 410, 419, 432, 432, 432, 437, 545, 545, 557, 557, 558, 567, 577, 577, 579, 594, 594, 594, 616, 616, 624, 654, 654, 660, 894, 894, 940, 941, 941, 945, 945, 957, 995, 1000, 1000, 1034, 1044, 1044, 1055, 1055, 1061, 1082, 1082, 1086, 1094, 1094, 1112, 1252], "frequencies_at_zone_boundary_cm-1": {"q = (1/2, 0, 1/2)": [-201, -180, 40, 46, 68, 75, 79, 89, 95, 103, 111, 120, 121, 126, 140, 145, 157, 162, 170, 177, 182, 184, 193, 197, 204, 211, 216, 219, 225, 229, 233, 243, 251, 254, 256, 261, 269, 272, 292, 294, 300, 309, 313, 314, 319, 333, 337, 350, 372, 378, 395, 399, 406, 409, 414, 419, 426, 428, 432, 436, 549, 551, 560, 566, 569, 570, 571, 577, 580, 583, 588, 592, 626, 629, 635, 640, 651, 656, 888, 896, 939, 940, 943, 950, 956, 961, 990, 997, 1001, 1017, 1041, 1044, 1058, 1060, 1062, 1082, 1084, 1087, 1091, 1098, 1101, 1248], "q = (0, 1/2, 1)": [-177, -152, 68, 72, 77, 78, 82, 86, 91, 99, 105, 108, 111, 115, 121, 126, 131, 150, 152, 160, 169, 183, 191, 198, 208, 211, 218, 227, 230, 245, 249, 252, 256, 261, 270, 276, 278, 282, 284, 298, 307, 309, 314, 316, 320, 328, 336, 348, 372, 379, 384, 395, 405, 412, 414, 423, 424, 429, 433, 438, 548, 555, 559, 562, 567, 571, 572, 578, 579, 583, 586, 591, 623, 626, 638, 642, 647, 654, 894, 896, 939, 939, 946, 950, 953, 963, 991, 999, 1005, 1010, 1046, 1050, 1057, 1059, 1061, 1082, 1084, 1090, 1090, 1093, 1102, 1248], "q = (0, 0, 3/2)": [-169, -169, 63, 70, 83, 83, 86, 86, 104, 104, 112, 126, 126, 127, 146, 146, 146, 155, 164, 164, 177, 190, 194, 194, 208, 208, 208, 216, 228, 228, 245, 245, 256, 256, 262, 266, 278, 278, 292, 294, 303, 303, 310, 313, 313, 328, 328, 359, 374, 374, 393, 393, 415, 415, 415, 419, 425, 425, 428, 433, 556, 556, 560, 564, 564, 566, 576, 576, 582, 582, 582, 590, 632, 632, 638, 642, 642, 649, 900, 900, 938, 938, 945, 948, 948, 966, 995, 1001, 1001, 1037, 1044, 1044, 1055, 1055, 1064, 1084, 1084, 1090, 1094, 1094, 1103, 1250]}, "dispersion_cm-1": {"(ζ, 0, 0)": {"ζ = 0": [-191, -191, 0, 0, 0, 61, 61, 72, 115, 115, 121, 131, 136, 136, 140, 143, 143, 152, 161, 161, 164, 173, 173, 176, "…", 1082, 1082, 1086, 1094, 1094, 1112, 1252], "ζ = 3/8*": [-192, -184, 50, 61, 65, 70, 75, 88, 97, 103, 113, 120, 122, 124, 132, "…", 1087, 1092, 1096, 1104, 1249], "ζ = 3/4*": [-183, -164, 49, 62, 69, 74, 81, 87, 95, 106, 113, 117, 122, 126, 136, "…", 1088, 1090, 1096, 1104, 1249], "ζ = 3/2": [-177, -152, 68, 72, 77, 78, 82, 86, 91, 99, 105, 108, 111, 115, 121, "…", 1090, 1090, 1093, 1102, 1248]}, "(ζ, ζ, 0)": {"ζ = 0": [-191, -191, 0, 0, 0, 61, 61, 72, 115, 115, 121, 131, 136, 136, 140, 143, 143, 152, 161, 161, 164, 173, 173, 176, "…", 1082, 1082, 1086, 1094, 1094, 1112, 1252], "ζ = 1/6*": [-192, -187, 36, 54, 63, 71, 82, 88, 97, 103, 113, 118, 120, 132, 136, "…", 1086, 1094, 1095, 1107, 1249], "ζ = 1/3*": [-186, -172, 50, 52, 66, 75, 79, 82, 90, 95, 105, 114, 119, 128, 135, "…", 1087, 1093, 1095, 1101, 1248], "ζ = 1/2": [-177, -152, 68, 72, 77, 78, 82, 86, 91, 99, 105, 108, 111, 115, 121, "…", 1090, 1090, 1093, 1102, 1248]}, "(0, 0, ζ)": {"ζ = 0": [-191, -191, 0, 0, 0, 61, 61, 72, 115, 115, 121, 131, 136, 136, 140, 143, 143, 152, 161, 161, 164, 173, 173, 176, "…", 1082, 1082, 1086, 1094, 1094, 1112, 1252], "ζ = 1/8*": [-191, -190, -9, 9, 14, 62, 62, 72, 113, 115, 121, 130, 136, 137, 141, "…", 1086, 1094, 1094, 1112, 1251], "ζ = 3/4*": [-180, -176, 45, 46, 49, 74, 80, 81, 105, 109, 118, 125, 130, 132, 136, "…", 1088, 1092, 1095, 1108, 1250], "ζ = 3/2": [-169, -169, 63, 70, 83, 83, 86, 86, 104, 104, 112, 126, 126, 127, 146, 146, 146, 155, 164, 164, 177, 190, "…", 1084, 1084, 1090, 1093, 1093, 1103, 1250]}}, "density_of_states": {"bin_width_cm-1": 100, "percent_of_modes": [7, 15, 16, 11, 8, 12, 6, 0, 2, 8, 12, 1, 1], "percent_imaginary": 2.0}, "mean_frequency_cm-1": null, "zero_point_energy_meV_per_atom": null, "vibrational_entropy_J_per_K_mol_atoms": null, "isochoric_heat_capacity_J_per_K_mol_atoms": null}, "structure": {"cell": {"a": 8.784, "c": 22.283}, "sites": [["Zr", "3a", 0, 0, 0.0003], ["Nb", "3a", 0, 0, 0.2186], ["Nb", "3a", 0, 0, 0.502], ["Nb", "3a", 0, 0, 0.7189], ["P", "9b", 0.0492, 0.3834, 0.7769], ["P", "9b", 0.0566, 0.6747, 0.2776], ["O", "9b", 0.0066, 0.8222, 0.5547], ["O", "9b", 0.0257, 0.8314, 0.2683], ["O", "9b", 0.0431, 0.2083, 0.056], ["O", "9b", 0.042, 0.2075, 0.7691], ["O", "9b", 0.154, 0.4728, 0.1207], ["O", "9b", 0.1596, 0.7072, 0.6172], ["O", "9b", 0.1606, 0.4748, 0.833], ["O", "9b", 0.1706, 0.7117, 0.3332]], "relaxed_in": "r²SCAN", "starting_structure": "a guess, made by putting other elements into another crystal's structure, and relaxing or resizing it with learned potentials"}, "ground_state": {"method": "r²SCAN", "program": "our DFT code", "energy_above_hull_meV_per_atom": 0, "magnetic_order": "ferromagnetic"}, "notes_on_the_results": {"notes": ["With so small a gap the electrons are smeared by 0.15 eV, as a metal's are, which can put some of them across it.", "The band gap in r²SCAN is too small for Born charges, so the LO–TO splitting is left out near Γ, and the top of each band of modes may be too low. So may the highest frequency, and any gap between the bands may be too wide or not be real.", "There are imaginary modes at 4 of the 4 wavevectors that were calculated. The lowest calculated mode is 201i cm⁻¹ at q = (1/2, 0, 1/2). It has 90% of its kinetic energy on O. O moves furthest. So the crystal would distort at 0 K, unless zero-point motion prevents it. Heat can make such a structure stable, which harmonic phonons can't show.", "The sums over the modes don't count as values, since they need every mode to be real. With every imaginary mode, which is 2.0% of all, taken as a real one of the same size, the sums over the zone give a mean frequency of 488 cm⁻¹, a zero-point energy of 90.8 meV per atom, and at 298 K an entropy of 16.6 and a heat capacity of 16.3 J/(K·mol of atoms). The lowest gap in the spectrum runs from 438 to 544 cm⁻¹.", "The forces are those of its calculated ferromagnetic order at 0 K.", "The remaining notes are on the crystal's structure and ground state.", "Without a U, the gap in r²SCAN of a compound with moments on an open d shell can be several times too narrow."]}, "run_times": {"this_property": ["Our DFT code, r²SCAN single point, 307 runs (spin-polarised): from 58 s (34 atoms, 128 k-points) to 9.2 min (68 atoms, 64 k-points) on 16 vCPUs (AMD EPYC), summing to 21 h.", "phonopy, phonon spectrum and thermal properties from given force constants (34 atoms): 5 s on 4 vCPUs (AMD EPYC).", "phonopy, phonon density of states from given force constants (34 atoms): 2 s on 4 vCPUs (AMD EPYC).", "phonopy, phonon dispersion from given force constants (34 atoms): 2 s on 4 vCPUs (AMD EPYC).", "Together these used 330 vCPU-hours."]}}